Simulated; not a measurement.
{"subject": "The ideal tensile strength of the Σ5 (310)[001] symmetric tilt boundary of Cu (fcc), with Pb in place of Cu", "series": ["Tensile strength of the Σ5 (310)[001] symmetric tilt boundary of Cu (fcc) with guests, at 4.9 atoms per nm²", "Tensile strength of grain boundaries of Cu (fcc) with Pb"], "method": "Plane-wave PAW DFT in VASP 6.6.1 (our patched build, which its runs name), at 0 K, without vibrations or spin–orbit coupling. A periodic bicrystal is stretched along its boundaries' normal, with its width held at the bulk's and no shear strain, and its atoms are relaxed at each step. The strength is the highest normal stress on that path. r²SCAN, PBEsol and RPBE each have a path of their own, on their own lattice and with their own random shaking. The cell is too small for a crack or a dislocation to start locally, so this is an ideal strength, far above a real one. The cell has 40 sites, is 3.6 Å across at its narrowest, and has two equivalent boundaries about 12 Å apart. Their starting form was proposed by a search on potentials, relaxed by DFT in our DFT code, and scaled to VASP's lattice. Strains count from that clean cell's height. Each boundary has one Pb atom for every 0.20 nm², started at the site that was lowest for it in a wider cell, though another may be lower at this coverage. Whether so much would gather there isn't tested. A large guest's path starts compressed, and that of a small one on a site may start stretched. The clean boundary is pulled in the same cell, which may be wider than its smallest repeat, and so weaker. The steps are of 3% strain, until the stress has fallen by a fifth, or for three steps after its highest. A bicrystal goes on past such a fall while it has slid more than it has opened, and for up to six steps after its highest while its stress is rising again. Two more, of 1.5% and 0.75%, then start from the highest point so far, and from any earlier peak that it fell a fifth from. Each step's start is shaken by 0.02 Å, and relaxed without symmetry, by an optimiser of ours, to 0.008 eV/Å, or until its stress is 30% under the highest. So a stress that is marked as not fully relaxed shows only where we stopped, and might have fallen to nothing. No test for saddles follows, and the highest point usually lies slightly past an instability. The datasets are Cu and Pb_d, the cutoff is 450 eV, and the Gaussian smearing is 0.15 eV. The bicrystal's mesh is 8×5×1. Stresses are corrected for the basis's own (Pulay) stress, which was found from the bulk's energies, and is +0.9 GPa in r²SCAN. The k-points that are listed for the lattice's runs are counted before the crystal's symmetry reduced them. The paths have no spin.", "known_errors": "In our tests, other shaking and a finer k-mesh changed 15 strengths of six boundaries by a median 2%, but one by over 10% (Cu with Bi), and moved Cu's stresses before the peak by up to 9% of its strength, and Al's by about 5%. Merely rerunning an Ir boundary that rearranges changed its strength by up to 12%. Doubling the cell's narrow side lowered the strength of Mo's Σ5 (310) by 11%, and made the Σ3 (111) of Mo and W give way sooner too, but didn't change that of NiAl's Σ5 (310). A second code, our DFT code, with the unstretched cell's height and shear relaxed, gave seven r²SCAN strengths from 5% lower to 0.5% higher. ", "lab_check": "This sort passed its lab check, of the sign of a guest's effect in metals, but with no margin. By the median of two or three boundaries, r²SCAN had the right sign for 36 of 37 pairs of guest and metal that mechanical tests find embrittled, and for 4 of 6 that they find strengthened. Three of those six changes are within 2% of zero, and it wrongly has Th weaken Ir by about 30%. Two more pairs had too few values. Most of the measurements are loose, and the strengths' sizes are unchecked.", "the_clean_boundary": {"strain_percent_and_stress_GPa": {"r²SCAN": [[0.0, 1.0], [3.0, 5.9], [6.0, 10.0], [9.0, 12.5], [12.0, 15.1], [15.0, 17.3], [15.75, 17.5], [16.5, 10.7, "not fully relaxed"], [18.0, 11.9, "not fully relaxed"], [21.0, 11.5, "not fully relaxed"], [24.0, 10.8, "not fully relaxed"]], "PBEsol": [[0.0, 0.9], [3.0, 6.2], [6.0, 10.4], [9.0, 13.7], [12.0, 16.0], [15.0, 18.0], [16.5, 18.6], [17.25, 11.4, "not fully relaxed"], [18.0, 12.5, "not fully relaxed"]], "RPBE": [[0.0, 0.6], [3.0, 4.5], [6.0, 7.5], [9.0, 9.6], [12.0, 11.4], [15.0, 12.7], [15.75, 12.6], [16.5, 8.4, "not fully relaxed"], [18.0, 8.3, "not fully relaxed"]]}, "strength_GPa": {"r²SCAN": 17.5, "PBEsol": 18.6, "RPBE": 12.7}, "r²SCAN_at_the_highest_stress": {"mean_sideways_stress_GPa": 12.2, "shear_stress_on_the_plane_GPa": 0.0}, "r²SCAN_structures": {"most_stretched_bond": {"atoms": "Cu–Cu", "length_A": {"at_0_percent": 2.89, "at_the_highest_stress": 4.15}, "its_nearer_atom_from_a_boundary_A": 0.0}, "roomiest_hole": {"at_0_percent": {"radius_to_the_nearest_nucleus_A": 2.0, "that_atom's_first_distance_from_a_boundary_A": 2}, "at_the_highest_stress": {"radius_to_the_nearest_nucleus_A": 2.2, "that_atom's_first_distance_from_a_boundary_A": 1}, "at_24_percent_not_fully_relaxed": {"radius_to_the_nearest_nucleus_A": 3.0, "that_atom's_first_distance_from_a_boundary_A": 2}}, "largest_sideways_slip_between_neighbours_A": {"at_the_highest_stress": 0.2, "at_24_percent_not_fully_relaxed": 2.2}}}, "the_boundary_with_Pb": {"strain_percent_and_stress_GPa": {"r²SCAN": [[0.0, -7.3], [3.0, -1.7], [6.0, 3.0], [9.0, 6.6], [12.0, 9.2], [15.0, 11.0], [15.75, 10.1], [16.5, 10.1], [18.0, 10.2], [21.0, 7.9, "not fully relaxed"], [24.0, 7.3, "not fully relaxed"]], "PBEsol": [[0.0, -7.2], [3.0, -1.4], [6.0, 3.5], [9.0, 7.3], [12.0, 10.0], [15.0, 11.9], [18.0, 12.9], [18.75, 11.5], [19.5, 11.5], [21.0, 8.6, "not fully relaxed"], [24.0, 9.3, "not fully relaxed"]], "RPBE": [[0.0, -5.8], [3.0, -1.5], [6.0, 2.1], [9.0, 4.8], [12.0, 6.7], [15.0, 8.0], [18.0, 8.8], [19.5, 9.0], [20.25, 8.9], [21.0, 6.6], [24.0, 5.9, "not fully relaxed"], [27.0, 5.9, "not fully relaxed"]]}, "strength_GPa": {"r²SCAN": 11.0, "PBEsol": 12.9, "RPBE": 9.0}, "r²SCAN_at_the_highest_stress": {"mean_sideways_stress_GPa": 6.9, "shear_stress_on_the_plane_GPa": 0.0}, "r²SCAN_structures": {"most_stretched_bond": {"atoms": "Cu–Cu", "length_A": {"at_0_percent": 2.51, "at_the_highest_stress": 3.38}, "its_nearer_atom_from_a_boundary_A": 1.2}, "roomiest_hole": {"at_0_percent": {"radius_to_the_nearest_nucleus_A": 2.0, "that_atom's_first_distance_from_a_boundary_A": 2}, "at_the_highest_stress": {"radius_to_the_nearest_nucleus_A": 2.1, "that_atom's_first_distance_from_a_boundary_A": 0}, "at_24_percent_not_fully_relaxed": {"radius_to_the_nearest_nucleus_A": 2.9, "that_atom's_first_distance_from_a_boundary_A": 1}}, "largest_sideways_slip_between_neighbours_A": {"at_the_highest_stress": 0.3, "at_24_percent_not_fully_relaxed": 2.9}}}, "result": {"strength_GPa": {"r²SCAN": 11.0, "PBEsol": 12.9, "RPBE": 9.0}, "change_from_the_clean_boundary_percent": {"r²SCAN": -37.2, "PBEsol": -30.3, "RPBE": -29.7}, "agreement": "The methods span 31% of the highest strength. In r²SCAN, PBEsol and RPBE it's weaker than the clean boundary."}, "structure": {"about": "The bicrystal at its highest stress, relaxed in r²SCAN, in Cartesian Å. Its boundaries began near 0.5 and 0.0 of its height.", "cell": [[3.583, 0.0, 0.0], [0.0, 5.665, 0.0], [0.0, 0.0, 26.811]], "atoms": ["Cu 0.90 1.19 -0.03", "Cu 0.89 3.00 1.69", "Cu 2.69 1.29 2.12", "Cu 0.89 5.30 2.81", "Cu 2.68 3.60 3.42", "Cu 0.89 1.90 3.98", "Cu 2.68 0.23 4.59", "Cu 0.89 4.20 5.19", "Cu 2.68 2.51 5.81", "Cu 0.89 0.83 6.40", "Cu 2.68 4.81 7.00", "Cu 0.89 3.13 7.60", "Cu 2.68 1.44 8.21", "Cu 0.89 5.41 8.82", "Cu 2.68 3.74 9.42", "Cu 0.89 2.04 9.99", "Cu 2.68 0.33 10.60", "Cu 0.89 4.34 11.28", "Cu 2.68 2.64 11.71", "Cu 2.69 4.49 13.38", "Cu 2.70 2.68 15.09", "Cu 0.91 4.38 15.52", "Cu 2.71 0.37 16.21", "Cu 0.91 2.08 16.82", "Cu 2.71 3.78 17.38", "Cu 0.91 5.45 17.99", "Cu 2.71 1.47 18.60", "Cu 0.92 3.16 19.21", "Cu 2.71 4.84 19.81", "Cu 0.92 0.86 20.41", "Cu 2.71 2.54 21.00", "Cu 0.92 4.23 21.62", "Cu 2.71 0.26 22.22", "Cu 0.92 1.93 22.83", "Cu 2.71 3.63 23.39", "Cu 0.91 5.34 24.01", "Cu 2.71 1.33 24.69", "Cu 0.91 3.03 25.12", "Pb 0.90 1.08 13.42", "Pb 2.70 4.59 0.01"]}, "run_times": ["r²SCAN stresses of the perfect crystal, for its lattice, in VASP (1 atoms): 138 s on 16 vCPUs (AMD EPYC).", "PBEsol stresses of the perfect crystal, for its lattice, in VASP (1 atoms): 50 s on 16 vCPUs (AMD EPYC).", "RPBE stresses of the perfect crystal, for its lattice, in VASP (1 atoms): 86 s on 16 vCPUs (AMD EPYC).", "r²SCAN relaxation in VASP, 22 runs (40 atoms): 963 to 6,868 s each on 32 vCPUs (AMD EPYC, Intel Xeon).", "PBEsol relaxation in VASP, 20 runs (40 atoms): 345 to 6,182 s each on 32 vCPUs (AMD EPYC, Intel Xeon).", "RPBE relaxation in VASP, 21 runs (40 atoms): 409 to 3,266 s each on 32 vCPUs (AMD EPYC, Intel Xeon)."]}